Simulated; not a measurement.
{"material": "P4/nmm LaCuOSe(102) on P-4m2 InGaAs₂(100) [zincblende (110)]", "family": "junctions of semiconductors and insulators", "design": {"substrate": "InGaAs2", "film": "LaCuOSe", "fit": 1}, "method": "One abrupt interface between two stoichiometric slabs in vacuum, at 0 K, with the film strained to the substrate. Indices are on the axes of each space group's standard setting. Each crystal was relaxed beforehand in r²SCAN+rVV10 in VASP. The learned potential PET-MAD ranked its faces and endings, and with D3 chose the arrangement, and but for magnetic metals and some other magnets set the film's thinning and inner displacements and each slab's far face, which DFT holds as they are. r²SCAN+rVV10 in our DFT code (PAW, 480 eV, dipole correction) relaxed up to 6 Å on each side of the interface, and the same atoms of each slab alone, for up to three pairs of endings. The values are those of the pair with the highest work of separation less the cost of its two cuts, which is the potential's less what the bare slabs gain in DFT. Band edges are those of the unstrained bulk crystals in HSE06, plus any spin–orbit shift from r²SCAN in VASP, lined up by the atoms' potentials in each slab's middle, and followed to the interface along any field there.", "check_against_measurements": {"summary": "The valence offsets were compared with published measurements on 103 pairs, whatever face was measured, and the conduction offsets on 40, many of them derived from measured gaps. They were 0.91 and 0.93 eV off (root mean square). Half of the valence offsets were within 0.38 eV, but 19 missed by over 1 eV, and the worst by 3.9 eV. Sorted afterwards, those with a face that is said to be made neutral by a partly filled plane, or with a warning of a field, did no better than predicting no change, and those with a gap of over 6 eV were about 1.2 eV off. The work and the dipole are unchecked. About a fifth of the library was added after this comparison: most of its magnets, ordered alloys and semimetals, every crystal of over 24 atoms, and those with Pr, Nd or a noble gas.", "properties": {"valence offset": {"bar": "missed, with a mean error in a change of 0.92 eV, against a bar of 0.35 and 1.76 for predicting no change", "least_change_taken_as_resolved": "0.95 eV"}, "conduction offset": {"bar": "missed, with a mean error in a change of 0.70 eV, against a bar of 0.35 and 1.42 for predicting no change", "least_change_taken_as_resolved": "0.95 eV"}}}, "warnings": ["Under this face, InGaAs₂'s ordered cell has planes with unlike shares of In and Ga, where a random alloy's are alike. So its bare levels and the values belong to this ordering and ending, and needn't be the alloy's.", "InGaAs₂ is a small ordered cell, which stands for a crystal whose mixed atoms are usually disordered. Its gap and band edges may differ from a random one's by a few tenths of an eV.", "Nothing tests how far the two crystals would react in time, or whether this interface could be grown. Other faces, endings or oxygen contents can give very different values."], "substrate": {"formula": "InGaAs2", "space_group": "P-4m2", "lattice_lengths_A": [4.129, 4.129, 5.929], "face": "(100)", "cells_in_the_ending": 1, "outer_planes_before_relaxing": "InAs, GaAs at 2.1 Å", "on_the_relaxed_bare_face": "each element's outermost atom lies at a depth of 0.0 Å for As, 0.6 Å for In and 2.2 Å for Ga", "hse06_gap_eV": 0.56, "r2scan_rvv10_gap_without_spin_orbit_coupling_eV": 0.33, "spin_orbit_coupling_included": true, "bare_ionisation_energy_eV": 4.96, "bare_electron_affinity_eV": 4.4}, "film": {"formula": "LaCuOSe", "space_group": "P4/nmm", "lattice_lengths_A": [4.043, 4.043, 8.748], "face": "(102)", "cells_in_the_ending": 1, "outer_planes_before_relaxing": "CuO, LaSe at 0.6 Å, LaSe at 0.9 Å, CuO at 1.5 Å", "on_the_relaxed_bare_face": "each element's outermost atom lies at a depth of 0.0 Å for O, 0.3 Å for Se, 0.5 Å for Cu and 0.7 Å for La", "note": "The lattice lengths are the unstrained crystal's, and the bare levels the strained film's.", "hse06_gap_eV": 2.62, "r2scan_rvv10_gap_without_spin_orbit_coupling_eV": 1.82, "spin_orbit_coupling_included": true, "bare_ionisation_energy_eV": 4.5, "bare_electron_affinity_eV": 1.87}, "fit": "1 cell of LaCuOSe(102) on 2 of InGaAs₂(100), with [010] along [010], in 49.0 Å² and 104 atoms; the film is strained by +2.1% and −0.4% in the plane and −0.6% along its normal", "values": {"valence_offset_eV": -0.4, "conduction_offset_eV": 1.66, "work_of_separation_J_per_m2": 0.78, "shortest_distance_across_A": 2.23, "interface_dipole_eV": -0.87, "alignment": "straddling (type I), with the lower conduction edge in InGaAs₂ and the higher valence edge in InGaAs₂"}, "standard_errors": {}, "definitions": {"valence_offset_eV": "The film's valence edge less the substrate's.", "conduction_offset_eV": "The film's conduction edge less the substrate's.", "work_of_separation_J_per_m2": "The energy to part the interface into two relaxed slabs, with the film still strained.", "shortest_distance_across_A": "The shortest distance between an atom of the substrate and one of the film.", "interface_dipole_eV": "How far joining raises the film's levels against the substrate's, from where a common vacuum level puts them."}, "search": ["the learned potential PET-MAD, with D3's dispersion, relaxed 32 placings of 2 pairs of endings, and has a work of separation of 0.76 J/m² for this one", "InGaAs₂ ends, before relaxing and in one cell of its face, in InAs, GaAs at 2.1 Å", "LaCuOSe ends, before relaxing and in one cell of its face, in CuO, LaSe at 0.6 Å, LaSe at 0.9 Å, CuO at 1.5 Å", "InGaAs₂'s indices are on its ordered cell's axes, and its (100) is the (110) face of its parent zincblende"], "other_endings": ["in the same DFT with InGaAs₂ ending in GaAs, InAs at 2.1 Å, which ranks 0.05 J/m² behind: valence offset −0.27 eV, conduction offset +1.80 eV, dipole −0.96 eV and work of separation 0.73 J/m², with a bare ionisation energy of 5.18 eV for InGaAs₂ and O–Ga nearest across (its joined cell's furthest atom, of Ga, moved 0.69 Å)"], "bonding": "shortest distance across 2.23 Å (O–In, the film's atom first); contacts within 1.17 times their covalent radii and 0.7 Å of both atoms' shortest: O–In 2.0 per nm² at 2.23 Å, Cu–In 2.0 per nm² at 2.86 Å, La–As 6.1 per nm² at 3.12–3.51 Å", "structure": {"cell_A": [[4.129, 0.0, 0.0], [0.0, 11.858, 0.0], [0.0, 0.0, 57.6]], "symbols": "Ga As In As Ga As In As Ga As In As Ga As In As Ga As In As Ga As In As Ga As In As Ga As In As Ga As In As Ga As In As Ga As In As Ga As In As Cu O Se La La Se Cu O Cu O Se La La Se Cu O Cu O Se La La Se Cu O Cu O Se La La Se Cu O Cu O Se La La Se Cu O Cu O Se La La Se Cu O Cu O Se La La Se Cu O", "substrate_atoms": 48, "positions_from_the_learned_potential_A": [[2.06, 2.57, 7.49], [4.12, 1.47, 6.72], [0.0, 0.03, 8.95], [2.06, 4.35, 9.15], [2.07, 2.94, 11.19], [0.0, 1.56, 11.12], [0.0, 0.0, 13.22], [2.06, 4.33, 13.22], [2.06, 2.96, 15.29], [0.0, 1.6, 15.29], [0.0, 0.0, 17.35], [2.06, 4.33, 17.35], [2.06, 2.96, 19.42], [0.0, 1.6, 19.42], [0.0, 0.0, 21.48], [2.06, 4.33, 21.48], [2.06, 2.96, 23.55], [0.0, 1.6, 23.55], [4.12, 0.04, 25.64], [2.07, 4.3, 25.61], [2.06, 2.99, 27.71], [4.12, 1.59, 27.78], [4.12, 11.63, 29.67], [2.05, 4.31, 29.72], [2.06, 8.5, 7.49], [4.12, 7.4, 6.72], [0.0, 5.96, 8.95], [2.06, 10.27, 9.15], [2.07, 8.87, 11.19], [0.0, 7.49, 11.12], [0.0, 5.93, 13.22], [2.06, 10.26, 13.22], [2.06, 8.89, 15.29], [0.0, 7.53, 15.29], [0.0, 5.93, 17.35], [2.06, 10.26, 17.35], [2.06, 8.89, 19.42], [0.0, 7.53, 19.42], [0.0, 5.93, 21.48], [2.06, 10.26, 21.48], [2.06, 8.89, 23.55], [0.0, 7.53, 23.55], [4.13, 5.92, 25.62], [2.06, 10.31, 25.56], [2.06, 8.95, 27.58], [4.12, 7.61, 27.62], [4.11, 5.85, 29.51], [2.06, 9.99, 29.78], [2.03, 6.49, 50.4], [2.04, 0.71, 50.88], [2.03, 4.1, 50.55], [2.03, 10.36, 50.22], [4.09, 1.61, 50.16], [4.1, 7.74, 50.17], [4.1, 5.16, 49.5], [4.1, 11.21, 49.48], [2.04, 3.94, 48.09], [2.04, 9.87, 47.98], [2.04, 1.48, 47.53], [2.03, 7.57, 47.38], [4.1, 10.74, 47.13], [4.1, 4.98, 47.04], [4.11, 2.55, 46.59], [4.1, 8.46, 46.56], [2.03, 1.12, 45.08], [2.04, 7.06, 45.08], [2.03, 10.53, 44.6], [2.03, 4.79, 44.45], [4.1, 7.93, 44.25], [4.1, 2.2, 44.11], [4.1, 11.61, 43.63], [4.1, 5.67, 43.62], [2.03, 10.25, 42.13], [2.04, 4.33, 42.13], [2.03, 7.8, 41.65], [2.03, 2.06, 41.5], [4.1, 5.2, 41.3], [4.1, 11.32, 41.15], [4.1, 8.88, 40.68], [4.1, 2.94, 40.67], [2.03, 7.52, 39.17], [2.04, 1.59, 39.18], [2.03, 5.07, 38.7], [2.03, 11.19, 38.55], [4.1, 2.47, 38.35], [4.1, 8.59, 38.2], [4.1, 6.15, 37.72], [4.1, 0.21, 37.72], [2.04, 4.83, 36.22], [2.04, 10.67, 36.24], [2.04, 2.36, 35.89], [2.04, 8.44, 35.51], [4.1, 11.59, 35.42], [4.1, 5.86, 35.2], [4.11, 3.37, 34.85], [4.1, 9.31, 34.67], [2.05, 2.2, 33.45], [2.04, 7.92, 33.14], [2.03, 11.56, 32.88], [2.05, 5.62, 32.54], [4.1, 8.83, 32.35], [4.11, 3.14, 32.41], [4.1, 0.77, 32.27], [4.11, 6.55, 31.64]], "relaxed_positions_A": [[2.06, 2.57, 7.49], [4.12, 1.47, 6.72], [0.0, 0.03, 8.95], [2.06, 4.35, 9.15], [2.07, 2.94, 11.19], [0.0, 1.56, 11.12], [0.0, 0.0, 13.22], [2.06, 4.33, 13.22], [2.06, 2.96, 15.29], [0.0, 1.6, 15.29], [0.0, 0.0, 17.35], [2.06, 4.33, 17.35], [2.06, 2.96, 19.42], [0.0, 1.6, 19.42], [0.0, 0.0, 21.48], [2.06, 4.33, 21.48], [2.06, 2.96, 23.55], [0.0, 1.6, 23.55], [4.12, 0.04, 25.64], [2.06, 4.3, 25.6], [2.06, 3.0, 27.71], [4.12, 1.6, 27.79], [4.12, 11.61, 29.64], [2.05, 4.28, 29.75], [2.06, 8.5, 7.49], [4.12, 7.4, 6.72], [0.0, 5.96, 8.95], [2.06, 10.27, 9.15], [2.07, 8.87, 11.19], [0.0, 7.49, 11.12], [0.0, 5.93, 13.22], [2.06, 10.26, 13.22], [2.06, 8.89, 15.29], [0.0, 7.53, 15.29], [0.0, 5.93, 17.35], [2.06, 10.26, 17.35], [2.06, 8.89, 19.42], [0.0, 7.53, 19.42], [0.0, 5.93, 21.48], [2.06, 10.26, 21.48], [2.06, 8.89, 23.55], [0.0, 7.53, 23.55], [4.13, 5.92, 25.62], [2.06, 10.31, 25.56], [2.06, 8.94, 27.58], [4.12, 7.59, 27.63], [4.11, 5.82, 29.52], [2.06, 9.98, 29.79], [2.04, 6.48, 50.42], [2.04, 0.71, 50.9], [2.03, 4.09, 50.56], [2.04, 10.35, 50.24], [4.1, 1.6, 50.17], [4.1, 7.73, 50.18], [4.1, 5.15, 49.52], [4.1, 11.2, 49.49], [2.04, 3.93, 48.11], [2.04, 9.86, 48.0], [2.04, 1.47, 47.55], [2.04, 7.56, 47.39], [4.1, 10.73, 47.14], [4.11, 4.97, 47.05], [4.11, 2.54, 46.61], [4.1, 8.45, 46.57], [2.04, 1.11, 45.09], [2.04, 7.05, 45.1], [2.04, 10.53, 44.62], [2.04, 4.78, 44.47], [4.11, 7.92, 44.27], [4.1, 2.19, 44.12], [4.1, 11.6, 43.64], [4.1, 5.66, 43.64], [2.04, 10.24, 42.14], [2.04, 4.32, 42.15], [2.04, 7.79, 41.66], [2.04, 2.05, 41.51], [4.11, 5.19, 41.32], [4.1, 11.31, 41.17], [4.1, 8.87, 40.69], [4.1, 2.93, 40.68], [2.04, 7.51, 39.19], [2.04, 1.59, 39.19], [2.04, 5.06, 38.71], [2.04, 11.18, 38.56], [4.11, 2.46, 38.36], [4.1, 8.58, 38.22], [4.1, 6.14, 37.74], [4.1, 0.2, 37.73], [2.04, 4.8, 36.23], [2.04, 10.67, 36.23], [2.04, 2.33, 35.89], [2.04, 8.43, 35.54], [4.1, 11.59, 35.44], [4.11, 5.84, 35.21], [4.11, 3.38, 34.82], [4.1, 9.31, 34.68], [2.04, 2.23, 33.46], [2.04, 7.93, 33.15], [2.03, 11.59, 32.83], [2.04, 5.64, 32.56], [4.11, 8.84, 32.37], [4.11, 3.17, 32.39], [4.1, 0.82, 32.29], [4.11, 6.57, 31.62]], "largest_force_eV_per_A": 0.065}, "run_times": ["structure search with the learned potential PET-MAD and D3 (104 atoms): 174 s on 16 vCPUs (AMD EPYC).", "r²SCAN+rVV10 potentials and edges of a bulk crystal in our DFT code, 2 runs (4 to 8 atoms): 5 to 6 s each on 16 vCPUs (AMD EPYC).", "HSE06 band edges of a bulk crystal in our DFT code, 2 runs (4 to 8 atoms): 7 to 14 s each on 16 vCPUs (AMD EPYC, Intel Xeon).", "r²SCAN+rVV10 relaxation of a slab in our DFT code, 5 runs (48 to 104 atoms): 32 to 292 s each on 16 vCPUs (AMD EPYC, Intel Xeon).", "r²SCAN+rVV10 single point of a slab in our DFT code, 5 runs (48 to 104 atoms): 29 to 194 s each on 16 vCPUs (AMD EPYC, Intel Xeon)."]}